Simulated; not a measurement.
{"title": "Diffusion of W through CsCl-type RuSi, as an interstitial", "series": ["Guests in CsCl-type RuSi, between the sites", "W in silicides, between the sites"], "method": "Plane-wave PAW DFT in our DFT code, in a neutral periodic cell of the ideal crystal, of fixed size, at 0 K, with no zero-point energy or spin–orbit coupling. The learned potential PET-OMat-S 1.0 proposed starting structures, and gives none of the values. r²SCAN relaxed them with quicker settings: a 2×2×2 k-mesh, a smearing of 0.2 eV, coarser grids, larger cores for a host's late metals, and plane waves that fade out around 390 eV. r²SCAN's energies are single points at those structures, on a 6×6×6 mesh (interpolated from a coarser one) with that cutoff at 450 eV and a search for lower electronic and magnetic states, and are extrapolated from a smearing of 0.1 eV to none. PBEsol, RPBE and optB86b-vdW gave single points on the coarse mesh, with spin only where r²SCAN has moments and with those structures stretched to each one's own lattice, and take r²SCAN's correction for the mesh.", "search": "The potential found 26 forms and tried 137 paths between them. r²SCAN then made 39 relaxations, screened the saddles that could matter by single points, and made 37 climbing-image elastic bands, from bent starts. No saddle's vibrations were calculated. The search lets the guest push out a host atom that stays near, but adds no other defect to the ideal crystal. This is diffusion through the perfect lattice, while in a real film grain boundaries are often much faster.", "definitions": "The migration barrier is the highest saddle of the lowest path found on which the guest can travel without end, over the defect's lowest form. The highest saddle over the guest's own element is the solution energy plus the barrier. The guest comes from body-centred cubic W. A relaxation volume is by how much the defect would swell a free crystal, and directions are on the conventional cell's three axes.", "known_errors": "Interstitials' barriers in compounds haven't been checked against measurements. In tests, a final mesh 1.6 times as dense moved 9 barriers by 0.01 eV on average (0.4% of their size, and 0.03 eV at most), and 21 vacancies' formation energies by 0.03 eV on average (1.4% of their size, and 0.13 eV at most). Cells of twice the size moved 14 barriers by 0.09 eV on average (3.0% of their size, and 0.39 eV at most), and 12 vacancies' formation energies by 0.07 eV on average (2.3% of their size, and 0.29 eV at most). VASP in our DFT code's place moved 7 barriers by 0.01 eV on average (0.3% of their size, and 0.02 eV at most), and 4 vacancies' formation energies by 0.01 eV on average (0.3% of their size, and 0.02 eV at most). The search can miss a lower path or form. Of 53 routes that a test searched again, twice as hard and with other potentials, 4 ended with a saddle or a resting form over 0.1 eV lower, and 2 with one that much higher, by up to 23% of the barrier. ", "host": {"name": "CsCl-type RuSi", "structure": "CsCl type", "space_group": "Pm-3m (221)", "r²SCAN lattice constants, Å": [2.914, 2.914, 2.914], "r²SCAN bulk modulus, GPa": 279, "supercell": "108 sites, at least 12.36 Å from their images", "formation energy, eV per atom": {"r²SCAN": -0.65, "PBEsol": -0.71, "RPBE": -0.6, "optB86b-vdW": -0.59}, "r²SCAN mean Bader charges, e": {"Ru": -0.78, "Si": 0.78}, "r²SCAN chemical potentials, in eV from the pure elements'": {"Si-rich": {"Ru": -1.3, "Si": 0.0}}}, "values": {"migration barrier, eV": {"r²SCAN": 1.55, "PBEsol": 1.44, "RPBE": 1.33, "optB86b-vdW": 1.39}, "solution energy, eV": {"r²SCAN": 8.4, "PBEsol": 8.3, "RPBE": 7.59, "optB86b-vdW": 7.71}, "highest saddle over the guest's own element, eV": {"r²SCAN": 9.95, "PBEsol": 9.74, "RPBE": 8.92, "optB86b-vdW": 9.1}, "directions": "That barrier is for travel in all three dimensions.", "with the guest never resting on a host atom's site": {"lowest such form over the lowest of all, eV": {"r²SCAN": 1.01, "PBEsol": 0.97, "RPBE": 0.89, "optB86b-vdW": 0.95}, "migration barrier from that form, eV": {"r²SCAN": 0.55, "PBEsol": 0.5, "RPBE": 0.46, "optB86b-vdW": 0.45}}, "agreement": "r²SCAN, PBEsol, RPBE and optB86b-vdW put the migration barrier from 1.33 to 1.55 eV, a spread of 14% of r²SCAN's value."}, "rates": {"about": "Each is log₁₀ of a rate in s⁻¹, as ν exp(−E/kT) with that functional's energy. ν is 2.4 THz, the frequency in a sine-shaped well of the limiting hop's r²SCAN height, length and mass. That leaves out the entropy and the number of equivalent hops, which can add two or more decades, and an error of 0.1 eV is 0.75 decades at 400 °C.", "one interstitial's passages over the highest saddle": {"100 °C": {"r²SCAN": -8.6, "PBEsol": -7.1, "RPBE": -5.6, "optB86b-vdW": -6.4}, "400 °C": {"r²SCAN": 0.7, "PBEsol": 1.6, "RPBE": 2.4, "optB86b-vdW": 1.9}, "800 °C": {"r²SCAN": 5.1, "PBEsol": 5.6, "RPBE": 6.1, "optB86b-vdW": 5.8}}}, "the lowest form, in r²SCAN": {"form": "The guest is on a site of Si, 0.36 Å from its centre. Empty or shared site: Si (2.6 Å from the guest). An atom of Si (2.5 Å from the guest) lies off the sites, 2.19 Å from an atom of Si. An atom of Si (2.5 Å from the guest) lies off the sites, 2.19 Å from an atom of Si.", "guest's nearest atoms' distances, Å": {"Si": [2.5, 2.5, 2.77, 2.78, 3.08, 3.08, 3.17], "Ru": [2.61, 2.61, 2.61, 2.61, 2.77, 2.77, 2.77, 2.78]}, "guest's moment, μB": 0.0, "relaxation volume, Å³": 31.4, "atoms around the guest (x y z from it, Å)": "Si 0.00 -1.08 2.25; Si 0.00 1.11 2.24; Ru 1.89 -1.49 1.01; Ru -1.89 -1.49 1.01; Ru -1.89 1.49 1.01; Ru 1.89 1.49 1.01; Si 0.00 2.76 -0.22; Ru -1.50 -1.45 -1.83; Ru 1.50 -1.45 -1.83; Ru 1.50 1.46 -1.83; Ru -1.50 1.45 -1.83; Si 0.00 -2.77 -0.23; Si -3.05 0.00 -0.44; Si 3.05 0.00 -0.44; Si 0.00 0.00 -3.17"}, "the highest saddle, in r²SCAN": {"on a hop in which": "the guest moves 1.31 Å", "guest's nearest atoms' distances, Å": {"Si": [2.25, 2.36, 2.48, 2.82], "Ru": [2.27, 2.27, 2.8, 2.8]}, "guest's Bader charge, e": -0.02, "guest's Bader volume, Å³": 14.3, "guest's moment, μB": 0.0, "relaxation volume, Å³": 33.2, "atoms around the guest (x y z from it, Å)": "Si 1.38 -1.77 0.00; Ru -0.99 0.62 -1.95; Ru -0.99 0.62 1.95; Si 0.80 2.22 0.00; Si -2.30 -0.93 0.00; Ru 2.30 0.47 -1.53; Ru 2.30 0.47 1.53; Si -2.11 1.88 0.00; Ru -0.66 -2.42 -1.50; Ru -0.66 -2.42 1.50; Si 0.74 -0.90 2.99; Si 0.74 -0.90 -2.99"}, "path": {"about": "Energies here are r²SCAN's with the quicker settings, over form A, which is the lowest with the final ones. These hops can be repeated without end, and each round advances the guest by 2.06 Å along [1 -1 0] on average.", "forms": {"A": {"energy, eV": 0.0, "form": "The guest is on a site of Si, 0.36 Å from its centre. Empty or shared site: Si (2.6 Å from the guest). An atom of Si (2.5 Å from the guest) lies off the sites, 2.19 Å from an atom of Si. An atom of Si (2.5 Å from the guest) lies off the sites, 2.19 Å from an atom of Si."}, "B": {"energy, eV": 0.41, "form": "The guest is on a site of Ru, 0.01 Å from its centre. Empty or shared site: Ru (2.9 Å from the guest). An atom of Ru (3.1 Å from the guest) lies off the sites, 2.17 Å from an atom of Si. An atom of Ru (3.1 Å from the guest) lies off the sites, 2.17 Å from an atom of Si."}, "C": {"energy, eV": 0.66, "form": "The guest is on a site of Ru, 0.21 Å from its centre. Empty or shared site: Ru (3.1 Å from the guest). An atom of Ru (2.5 Å from the guest) lies off the sites, 2.17 Å from an atom of Si. An atom of Ru (3.9 Å from the guest) lies off the sites, 2.17 Å from an atom of Si."}, "D": {"energy, eV": 1.04, "form": "The guest is on a site of Ru, 0.63 Å from its centre. Empty or shared site: Si (3.1 Å from the guest). An atom of Ru (2.3 Å from the guest) lies off the sites, 2.14 Å from an atom of Si. An atom of Si (3.9 Å from the guest) lies off the sites, 2.14 Å from an atom of Ru."}, "E": {"energy, eV": 1.32, "form": "The guest lies off the sites, 1.14 Å from the nearest. Empty or shared site: Ru (1.1 Å from the guest). An atom of Ru (2.2 Å from the guest) lies off the sites, 2.17 Å from an atom of Si."}, "F": {"energy, eV": 1.34, "form": "The guest lies off the sites, 1.26 Å from the nearest. Empty or shared sites: Si (1.3 Å from the guest), Ru (1.4 Å from the guest). An atom of Si (2.3 Å from the guest) lies off the sites, 2.17 Å from an atom of Ru. An atom of Ru (2.3 Å from the guest) lies off the sites, 2.22 Å from an atom of Si."}}, "hops": [{"from": "B", "to": "C", "in which": "an atom of Ru moves 1.11 Å and an atom of Ru moves 1.1 Å", "top, eV": 1.12}, {"from": "C", "to": "D", "in which": "an atom of Ru moves 1.04 Å", "top, eV": 1.22}, {"from": "D", "to": "E", "in which": "an atom of Ru moves 0.88 Å", "top, eV": 1.59}, {"from": "E", "to": "F", "in which": "the guest moves 1.29 Å and an atom of Ru moves 1.06 Å", "top, eV": 1.51}, {"from": "F", "to": "E", "in which": "the guest moves 1.31 Å", "top, eV": 1.64}, {"from": "E", "to": "D", "in which": "an atom of Ru moves 0.88 Å", "top, eV": 1.59}, {"from": "D", "to": "C", "in which": "an atom of Ru moves 1.04 Å", "top, eV": 1.22}, {"from": "C", "to": "B", "in which": "an atom of Ru moves 1.11 Å and an atom of Ru moves 1.1 Å", "top, eV": 1.12}]}, "run_times": ["r²SCAN relaxation of the perfect supercell, in our DFT code (108 atoms): 90 s on 16 vCPUs (Intel Xeon).", "r²SCAN single points at the full cutoff, on the fine mesh with a search for lower electronic states, and on the coarse mesh, in our DFT code, 7 runs (108 to 109 atoms): 41 to 55 s each on one H100.", "single points in PBEsol, RPBE, optB86b-vdW, in our DFT code, 2 runs (108 to 109 atoms): 11 to 29 s each on one H100.", "relaxations of a reference crystal or molecule in each functional, in our DFT code, 8 runs (1 to 8 atoms): 5 to 13 s each on 8 vCPUs (AMD EPYC).", "a search for forms and paths with the learned potential PET-OMat-S 1.0, which only proposes structures, 2 runs (109 atoms): 1,341 to 1,812 s each on 8 vCPUs (AMD EPYC).", "a stretch of the search for the lowest path, which is many r²SCAN relaxations and elastic bands, in our DFT code (109 atoms): 920 s on one H100."]}